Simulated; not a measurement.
{"formula": "Y2Mn3Al", "space_group": "R-3m", "property": "magnetocrystalline anisotropy and orbital moments", "method": {"name": "r²SCAN with spin–orbit coupling, in the projected form, by second variation, summed by tetrahedra, without the spins' canting", "program": "dft", "known_error": "On 20 ferromagnetic metals in our tests, given their measured structures and orders, it had the measured easy direction for 16 and the anisotropy constant within a factor of two for 10, but another order can reverse its sign. r²SCAN has no unique form for spins that can tilt. On 60 random magnets with small cells, in the DFT code but with smearing, older PAW data and coarser k-meshes, the spin–orbit part in its multicollinear form, which we trust less, differed from the projected form's by a median of 21%, and had the other sign for 6."}, "notes": ["The anisotropy is for 0 K, and includes the dipolar energy. We haven't tested the orbital moments against measurements.", "The remaining notes are on the crystal's structure and ground state.", "r²SCAN can give a metal moments that are too large, or that the real one lacks, and can choose the wrong order.", "r²SCAN's large moments on Mn made several metals' volumes over 5% too large in our tests."], "caution": "The crystal's structure or ground state is in some doubt; see the notes after the results.", "values": {"anisotropy_constant_MJ_per_m3": 0.4, "anisotropy_energy_meV_per_magnetic_atom": 0.1, "easy_axis": "[0.16 0.32 1]", "hard_axis": "a", "direction_is_clear_of_the_k_point_error": true, "orbital_moments_μB": {"spins along [0.16 0.32 1]": {"Y": -0.002, "Mn": 0.004}, "spins along [0.50 1 −0.04]": {"Y": -0.004, "Mn": 0.004}}}, "structure": {"cell": {"a": 5.552, "c": 13.705}, "sites": [["Y", "6c", 0, 0, 0.3756], ["Mn", "9d", 0.5, 0, 0.5], ["Al", "3a", 0, 0, 0]], "relaxed_in": "r²SCAN", "starting_structure": "a guess, made by putting other elements into a known structure and scaling its cell"}, "ground_state": {"method": "r²SCAN", "program": "dft", "energy_above_hull_meV_per_atom": 5, "magnetic_order": "antiferromagnetic"}, "notes_on_the_results": {"notes": ["In the calculated order, spins are opposed in 2/3 of the Mn–Mn pairs at 2.78 Å. The real crystal's pattern can be another.", "Spin–orbit coupling is added to the collinear state by second variation. In r²SCAN the spin moments within atomic spheres are Y ±0.18; Mn ±3.91 and ±3.88 μB.", "The easiest direction is [0.16 0.32 1]. Spins along [0.50 1 −0.04] cost 0.103 meV per magnetic atom more, and along a, the hardest, 0.121. The barrier between the first two is K = 0.40 MJ/m³, to within about 0.01 from the k-points and how they are summed. The order has less symmetry than the crystal, and this is for the domain whose spins are reversed by the shortest step along [110] and kept by that along a.", "In meV per magnetic atom, the energy along [0.50 1 −0.04] less that along [0.16 0.32 1] is made of +0.086 from spin–orbit coupling in second variation with smearing, +0.001 from removing the smearing and +0.015 from the dipolar fields between the atoms (without a sample's shape). Half the change in each element's spin–orbit energy is Y +0.071, Mn +0.013, Al +0.003. That splits what two elements cause together equally between them, and would add up to the first part if second order were exact.", "Orbital moments are means over a site's atoms, projected on orthogonalised (Löwdin) atomic orbitals, in second variation, and positive where parallel to the atom's spin.", "The dipolar part is summed over the spin density of the run without spin–orbit coupling. It leaves out each atom's field on itself, taking an atom to be all the points that lie nearest to it.", "In its projected form, r²SCAN sees the spin density only along the direction that is being tested, so a tilt of the spins away from that direction has no exchange field. Symmetry lets the spins cant when they lie along some of these directions. The projected form leaves out the energy of that canting, which can exceed the whole anisotropy, and reverse its sign.", "The finest k-mesh has 1,536 points. The directions' energies are summed on it by tetrahedra, which have no smearing but converge more slowly with the k-mesh. The density, the spin and orbital moments and the elements' shares have a Gaussian smearing of 0.1 eV. The PAW data and the cutoff, of 528 eV, are the defaults of the DFT code.", "The remaining notes are on the crystal's structure and ground state.", "A non-collinear magnetic order, of which none was calculated, is likely to be lower.", "In its magnetic order, a distortion strains the crystal by up to 0.9% and shifts atoms by up to 0.09 Å, which is averaged out in the structure that is given."]}, "run_times": {"this_property": ["r²SCAN single point (12 atoms, 192 k-points, spin-polarised): 29 s on 8 vCPUs (Intel Xeon).", "NumPy and SciPy, dipolar sum over the spin density: 4 s on 8 vCPUs (Intel Xeon).", "r²SCAN single point with force-theorem magnetic anisotropy, continued from the converged state (12 atoms, 192 k-points, 1,536-point k-mesh for the non-self-consistent bands, spin-polarised): 6.7 min on 8 vCPUs (Intel Xeon).", "Together these used 58 vCPU-minutes."]}}